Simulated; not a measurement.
{"formula": "Ra5Se4S", "space_group": "Immm", "property": "Bader charges", "method": {"name": "r²SCAN+rVV10, with Bader's analysis of the density", "program": "our DFT code", "known_error": "In our tests on over 100 crystals, our DFT code's and VASP's mean charges of an element differed by 0.01 e in the median, and by about 0.3 e at most, in perchlorates, where our DFT code's match a calculation with all the electrons."}, "notes": ["A Bader charge is not an oxidation state: in a salt it's usually smaller, and in an alloy it also counts how the atoms share the space.", "Our own script averages the atoms' charges, and gives any maximum of the density on a bond between two like atoms of a non-metal or metalloid to those atoms.", "The values leave out spin–orbit coupling.", "The remaining notes are on the crystal's structure and ground state.", "Nearly all the compounds of Ra from which the hull is built are copies of like elements' compounds, so a missing competing phase is likelier than usual.", "The gap in r²SCAN+rVV10 is typically 20 to 30% too narrow, by our tests.", "With spin–orbit coupling a gap in r²SCAN+rVV10 is usually too narrow, so it needn't be nearer the real one than the gap without."], "values": {"mean_charges_e": {"Ra": 1.48, "Se": -1.47, "S": -1.5}, "mean_basin_volumes_Å3": {"Ra": 33.2, "Se": 44.9, "S": 40.7}}, "structure": {"cell": {"a": 4.779, "b": 6.766, "c": 23.909}, "sites": [["Ra", "2a", 0, 0, 0], ["Ra", "4i", 0, 0, 0.2007], ["Ra", "4i", 0, 0, 0.4036], ["Se", "4j", 0.5, 0, 0.0997], ["Se", "4j", 0.5, 0, 0.3017], ["S", "2d", 0.5, 0, 0.5]], "relaxed_in": "r²SCAN+rVV10", "starting_structure": "a guess, made by putting other elements into another crystal's structure, with its cell estimated from like compounds, by learned potentials and a fit to DFT's volumes"}, "ground_state": {"method": "r²SCAN+rVV10", "program": "our DFT code", "energy_above_hull_meV_per_atom": 4, "magnetic_order": "none"}, "run_times": {"this_property": ["Our DFT code, r²SCAN+rVV10 single point with Bader charges (10 atoms, 96 k-points): 28 s on 4 vCPUs (AMD EPYC)."]}}